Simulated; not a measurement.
{"film": "amorphous In–Zn oxide (In:Zn = 5:1)", "defect": "one H in an oxygen vacancy", "series": "Single H atoms in oxygen vacancies in amorphous In–Zn oxide (In:Zn = 5:1), from site to site", "method": "Plane-wave PAW DFT in our DFT code, at the one k-point (¼, ¼, ¼) and at the film's own fixed lattice. r²SCAN found the structures, with the middle of a smooth cutoff at 330 eV in the searches and then at 540 eV. HSE06, DD-PBE0 and HISS are single points at those structures, at 510 eV. DD-PBE0 has 1/ε∞ = 0.244 of exact exchange, by the film's calculated ε∞, and HISS is a double range-separated hybrid. An even number of electrons was relaxed without spin, and then tested for a lower magnetic state in r²SCAN, but in the hybrids only at saddles with a narrow gap. \"HSE06, relaxed\" is no single point, but has each structure converged again in HSE06. At each charge DFT relaxed starting structures about the site, and for a full shell that stayed there a learned potential proposed more. The lowest form at the site was taken, which needn't be the lowest in the cell. Where hops were searched, it then settled, step by step, into any lower minimum that it reaches with its electrons kept, either over less than 0.2 eV or, if that minimum is no hop away, by a way no higher than its lowest hop. Values are for the settled form unless they say otherwise. Only forms with the H on metal were searched, and a hydroxyl beside trapped electrons may lie lower. Further electrons count as the defect's if a metal within 4.2 Å of the H has a good share of them, so their trap may be a new bond beside it. Some starts at −1 moved metals or an O by 1 to 3 Å to make room for one, and how fast such a form arises is unknown. The learned potential followed up only the first round of those starts, and only where that gave a new or lower form. A hop moves an O or H by over 1.5 Å to another site, or changes what an H is bonded to. It keeps any trapped electrons at every minimum and saddle on its way, and in r²SCAN has a barrier back of at least 0.15 eV. Its barrier is r²SCAN's highest saddle over the start, with no zero-point energy or correction for images. Where it has several, those within 0.1 eV of that one were tested too, and some lower ones, as where its prefactor is large. Its rate adds the waiting time over any of them that lengthens the wait by a quarter or more in some method. An untested one may still be the slowest. A rate is along that one way, and counts no time in any minimum but the start. A hop's end may fall further. A single hop may be undone, so these aren't the activation energies of diffusion. Climbing-image nudged elastic bands (NEBs) ran towards the likeliest neighbouring minima. A saddle was sought at each hump, and any that converged was relaxed down both sides, until saddles, or NEBs with no hump, joined the two ends, or a few rounds had run. The lowest hops found are given, with each sort of end in turn. Rates are from harmonic transition-state theory with quantum modes and no thermal expansion, times Skodje and Truhlar's tunnelling factor for a parabolic barrier. A prefactor is one saddle's rate divided by exp(−barrier/kT), so it includes the zero-point energy, which the barrier leaves out. Every method's rate has r²SCAN's prefactor, in which any other mode within 15 cm⁻¹ of zero counts as 15. The modes are the whole cell's, at the lower cutoff. Structures and charges are r²SCAN's. In, Ga and Zn count as bonded to O within 2.65, 2.35 and 2.5 Å, and to H within 2.45, 2.2 and 2.25. A bond to O is broken or made if it passes that by 0.15 Å on both sides. Coordinates are in Å from the O, the vacant site, the H or the middle of two H.", "film's_making": "The film is modelled by 7 cubic, periodic and stoichiometric cells of 174 atoms, with no surface and no hydrogen of their own. A learned potential cooled each from a melt, at 30 K/ps from 1,900 to 700 K, at no pressure. Most compositions were cooled more slowly, but those like this one then tend to crystallise. 1 more of this film's cells was dropped for beginning to crystallise. r²SCAN relaxed the cells to zero pressure, though a cube keeps a shear stress of about 1 GPa, and aged them: it put a vacancy (neutral, and +2) or a proton at each O, or a hydride beside each metal atom, relaxed, undid that and relaxed again, and kept any form that was over 0.04 eV lower with no O–O or metal–metal bond. A wider search can still find lower ones. A sputtered or ALD film isn't made so, and its structure may differ.", "known_errors": "At 34 sites r²SCAN's search was repeated with twice the effort and another seed. Of their 50 lowest barriers, 37 stayed within 0.05 eV. The rest moved by a median of 24%, and three several-fold, mostly as the defect began in another form. At the full cutoff and with opposite finite differences, 12 hops' r²SCAN prefactors moved by 0.08 of a decade (root mean square; 20%), but the harmonic approximation itself wasn't tested. Converged again in cells eight times as large, in r²SCAN at the lower cutoff, 61 barriers moved by 0.10 eV (root mean square; 12% of their mean), and most where the defect rearranges the film widely. Nine more had saddles whose filled level lay over r²SCAN's conduction edge or within 0.3 eV of it, and at least four of those ionised. Even with their electrons kept at the defect, the nine fell by 25% on average (17% in HSE06 at those structures), and two by over 75%. At the same structures, 31 r²SCAN barriers differed in VASP by 0.05 eV (root mean square; 6%). Against the RPA at the same structures, 36 barriers of defects with H were on average 12% lower in r²SCAN, and 7 to 8% in HSE06 and DD-PBE0, while HISS's scattered by 12%. For 24 of bare vacancies, the root mean square difference was 5% in HSE06 and DD-PBE0, 10% in r²SCAN and 14% in HISS.", "lab_check": "We found no measured barrier or rate that is known to be this defect's, so these values are unchecked. Models of films' anneals and transistors' drift that were built on like calculations have missed their tests against measurements.", "cell": {"atoms": "In60 Zn12 O102", "side_Å": 13.26, "film's_density_g/cm³": 6.63}, "site": "cell 7, site 101 (In3), an O that was chosen at random, apart from its cell's others, but its defect then led to a lower form of the cell, in which it needn't be a typical one", "charges": [{"charge": "+1", "start": {"vacant_O_site_in_the_perfect_film": {"its_metals_(and_how_many_O_each_has)": "In at 2.04 Å (5 O), In at 2.07 Å (5 O), In at 2.09 Å (5 O)", "Bader_charge_e": -1.3, "electron's_potential_energy_over_the_mean_at_O_eV": -0.36}, "hydrogen_is": "H on metal", "hydrogen": [{"nearest_O_Å": 2.635, "its_metals": "In at 1.89 Å (5 O), In at 1.99 Å (4 O)", "Bader_charge_e": -0.48}]}, "search": "60 relaxations at neighbouring places, 30 NEBs and 43 saddles", "ionising": "It can give electrons to the conduction band, as it becomes a hydroxyl. In r²SCAN the lowest such way found has its top 1.33 eV over the start. That is only an upper bound, and has no rate, since the band lies well over its true edge at this k-point.", "hops": [{"hop": "H moves among the metals", "saddles_on_the_way": 1, "H_moves_Å": [1.78], "film's_change": {"furthest_move": "O by 1.82 Å", "move_over_0.5_Å": "4 O", "bonds_broken": "4 In–O and 1 Zn–O", "bonds_made": "3 In–O"}, "saddle": {"its_unstable_mode_moves_most": "O", "hydrogen": [{"nearest_O_Å": 2.601, "its_metals": "Zn at 1.95 Å (4 O), In at 2.11 Å (5 O), In at 2.39 Å (4 O)", "Bader_charge_e": -0.5}], "moving_O's_metals": "In at 2.09 Å (5 O), In at 2.11 Å (5 O), In at 2.40 Å (6 O)", "atoms_within_3.5_Å_of_the_moving_O_xyz": "O 0.00 0.00 0.00; In 1.46 1.47 -0.34; In 0.10 -1.53 -1.45; In -2.38 0.21 0.23; H 2.11 -0.90 -1.23; O -2.05 -1.21 -1.53; In 2.53 -1.16 1.11; O -2.06 1.25 1.99; O -2.44 1.62 -1.32; O 1.58 1.37 -2.47; O -2.38 -1.62 1.50; O 1.02 2.85 1.21; O 2.94 0.85 1.13; O -0.68 -3.23 0.02", "imaginary_wavenumber_cm⁻¹": 105}, "end": {"hydrogen_is": "H on metal", "hydrogen": [{"nearest_O_Å": 2.586, "its_metals": "Zn at 1.54 Å (3 O), In at 2.12 Å (5 O)", "Bader_charge_e": -0.42}]}, "end_over_the_start_eV": {"r²SCAN": -0.24, "HSE06": -0.19, "DD-PBE0": -0.19, "HISS": -0.2, "HSE06, relaxed": -0.2}, "barrier_eV": {"r²SCAN": 0.49, "HSE06": 0.47, "DD-PBE0": 0.47, "HISS": 0.5, "HSE06, relaxed": 0.47}, "barrier's_range_across_methods": {"eV": 0.03, "percent_of_their_mean": 6}, "zero-point_change_eV": -0.04, "rates": {"100 °C": {"prefactor_THz": 120.0, "log10_of_the_rate_per_second": {"r²SCAN": 7.4, "HSE06": 7.8, "DD-PBE0": 7.8, "HISS": 7.4, "HSE06, relaxed": 7.7}, "range_in_decades": 0.4, "H's_rate_over_D's": 1.3}, "250 °C": {"prefactor_THz": 100.0, "log10_of_the_rate_per_second": {"r²SCAN": 9.2, "HSE06": 9.5, "DD-PBE0": 9.5, "HISS": 9.2, "HSE06, relaxed": 9.4}, "range_in_decades": 0.3, "H's_rate_over_D's": 1.2}, "400 °C": {"prefactor_THz": 92.0, "log10_of_the_rate_per_second": {"r²SCAN": 10.3, "HSE06": 10.5, "DD-PBE0": 10.5, "HISS": 10.2, "HSE06, relaxed": 10.4}, "range_in_decades": 0.2, "H's_rate_over_D's": 1.1}}}, {"hop": "H moves among the metals", "saddles_on_the_way": 4, "H_moves_Å": [2.86], "film's_change": {"furthest_move": "O by 1.98 Å", "move_over_0.5_Å": "14 O, 3 Zn and 6 In", "bonds_broken": "10 In–O and 2 Zn–O", "bonds_made": "9 In–O and 3 Zn–O"}, "saddle": {"its_unstable_mode_moves_most": "O", "hydrogen": [{"nearest_O_Å": 2.557, "its_metals": "In at 1.75 Å (4 O), In at 2.21 Å (5 O)", "Bader_charge_e": -0.34}], "moving_O's_metals": "In at 2.01 Å (5 O), In at 2.03 Å (5 O)", "atoms_within_3.5_Å_of_the_moving_O_xyz": "O 0.00 0.00 0.00; In 1.56 1.26 0.16; In -0.20 -1.78 -0.94; H 0.52 -1.02 2.29; O -2.29 -1.33 -0.80; In -2.78 0.04 0.82; O 1.75 1.15 -2.09; In -1.84 0.49 -2.27; O -0.47 -1.10 -2.97; O -2.78 1.45 -0.76; In 2.21 -1.35 1.99; O 0.95 2.63 1.72; O -2.06 0.97 2.52; O -0.74 -3.33 0.61; O 2.98 0.68 1.70", "imaginary_wavenumber_cm⁻¹": 85}, "end": {"hydrogen_is": "H on metal", "hydrogen": [{"nearest_O_Å": 2.6, "its_metals": "In at 1.80 Å (4 O), In at 1.96 Å (5 O)", "Bader_charge_e": -0.41}]}, "end_over_the_start_eV": {"r²SCAN": 0.19, "HSE06": 0.09, "DD-PBE0": 0.1, "HISS": -0.09, "HSE06, relaxed": 0.12}, "barrier_eV": {"r²SCAN": 0.97, "HSE06": 0.98, "DD-PBE0": 0.98, "HISS": 0.95, "HSE06, relaxed": 1.02}, "barrier's_range_across_methods": {"eV": 0.07, "percent_of_their_mean": 7}, "zero-point_change_eV": 0.0, "rates": {"100 °C": {"prefactor_THz": 30.0, "log10_of_the_rate_per_second": {"r²SCAN": 0.3, "HSE06": 0.2, "DD-PBE0": 0.2, "HISS": 0.6, "HSE06, relaxed": -0.3}, "range_in_decades": 1.0, "H's_rate_over_D's": 1.0}, "250 °C": {"prefactor_THz": 33.0, "log10_of_the_rate_per_second": {"r²SCAN": 4.2, "HSE06": 4.0, "DD-PBE0": 4.1, "HISS": 4.3, "HSE06, relaxed": 3.7}, "range_in_decades": 0.7, "H's_rate_over_D's": 1.0}, "400 °C": {"prefactor_THz": 35.0, "log10_of_the_rate_per_second": {"r²SCAN": 6.3, "HSE06": 6.2, "DD-PBE0": 6.2, "HISS": 6.4, "HSE06, relaxed": 5.9}, "range_in_decades": 0.5, "H's_rate_over_D's": 1.0}}}, {"hop": "from H on metal to a hydroxyl", "saddles_on_the_way": 4, "H_moves_Å": [2.9], "film's_change": {"furthest_move": "O by 1.24 Å", "move_over_0.5_Å": "12 O, 2 Zn and 4 In", "bonds_broken": "8 In–O and 2 Zn–O", "bonds_made": "7 In–O and 2 Zn–O"}, "saddle": {"its_unstable_mode_moves_most": "H", "hydrogen": [{"nearest_O_Å": 1.555, "its_metals": "In at 1.86 Å (4 O), In at 2.41 Å (4 O)", "Bader_charge_e": -0.08}], "atoms_within_3.5_Å_of_the_moving_H_xyz": "H 0.00 0.00 0.00; O -1.02 -1.16 0.20; In -0.27 0.94 -1.58; In 1.96 0.99 1.00; O 0.97 -0.24 2.27; Zn -0.19 -2.39 -1.05; In -1.02 -0.62 2.37; O 0.60 -1.08 -2.38; O -2.42 1.02 -1.39; In -3.02 -0.64 -0.24; O 3.19 -0.27 -0.03; O 1.57 -2.83 -0.27; O -2.79 0.40 1.69; O -0.73 3.03 -1.13; In 2.62 -1.12 -1.74", "imaginary_wavenumber_cm⁻¹": 1210}, "end": {"hydrogen_is": "a hydroxyl", "hydrogen": [{"nearest_O_Å": 0.973, "next_O_Å": 2.23, "between_those_O_Å": 3.05, "nearest_O's_metals": "Zn at 2.00 Å (5 O), In at 2.14 Å (6 O)", "Bader_charge_e": 0.56}], "trapped_electrons": {"of_the_highest_filled_level": "In with 4 O has 20% (and gains 0.71 e), In with 4 O has 12% (and gains 0.39 e)", "closest_of_those_metals": "In–In at 3.11 Å, against 3.70 in the perfect film"}}, "end_over_the_start_eV": {"r²SCAN": 0.12, "HSE06": 0.13, "DD-PBE0": 0.13, "HISS": 0.42, "HSE06, relaxed": 0.14}, "barrier_eV": {"r²SCAN": 1.48, "HSE06": 1.58, "DD-PBE0": 1.59, "HISS": 1.87, "HSE06, relaxed": 1.6}, "barrier's_range_across_methods": {"eV": 0.39, "percent_of_their_mean": 24}, "zero-point_change_eV": -0.09, "rates": {"100 °C": {"prefactor_THz": 1300.0, "log10_of_the_rate_per_second": {"r²SCAN": -4.9, "HSE06": -6.3, "DD-PBE0": -6.3, "HISS": -10.1, "HSE06, relaxed": -6.5}, "range_in_decades": 5.3, "H's_rate_over_D's": 3.0}, "250 °C": {"prefactor_THz": 480.0, "log10_of_the_rate_per_second": {"r²SCAN": 0.4, "HSE06": -0.6, "DD-PBE0": -0.6, "HISS": -3.3, "HSE06, relaxed": -0.8}, "range_in_decades": 3.7, "H's_rate_over_D's": 1.9}, "400 °C": {"prefactor_THz": 340.0, "log10_of_the_rate_per_second": {"r²SCAN": 3.4, "HSE06": 2.7, "DD-PBE0": 2.6, "HISS": 0.5, "HSE06, relaxed": 2.5}, "range_in_decades": 2.9, "H's_rate_over_D's": 1.7}}}], "notes": ["The search ended while the defect was still finding lower forms, so few of this one's hops were tried."]}], "note_on_the_runs": "A run of rough relaxations has up to four, with the time of all and the steps of the longest.", "run_times": ["rough r²SCAN relaxations of a search, in our DFT code, 52 runs (174 atoms): 291 to 746 s each on 8 vCPUs (AMD EPYC, Intel Xeon).", "rough r²SCAN bands, with their saddles and descents, in our DFT code, 57 runs (174 atoms): 89 to 2,221 s each on 8 vCPUs (AMD EPYC, AMD EPYC 9755, Intel Xeon).", "rough r²SCAN relaxations of a search, in our DFT code, 17 runs (174 atoms): 412 to 1,058 s each on 4 vCPUs (AMD EPYC, AMD EPYC 9755, Intel Xeon).", "rough r²SCAN bands, with their saddles and descents, in our DFT code, 17 runs (174 atoms): 1,410 to 15,450 s each on 4 vCPUs (AMD EPYC, Intel Xeon).", "r²SCAN saddle search and single point, in our DFT code, 4 runs (174 atoms): 230 to 511 s each on 8 vCPUs (AMD EPYC, AMD EPYC 9755, Intel Xeon).", "single points in HSE06, DD-PBE0, HISS, with the search for lower states, in our DFT code, 6 runs (174 atoms): 39 to 48 s each on one H100.", "HSE06 saddle search and single point, in our DFT code, 3 runs (174 atoms): 36 to 44 s each on one H100.", "r²SCAN relaxation and single point, in our DFT code, 3 runs (174 atoms): 345 to 593 s each on 8 vCPUs (AMD EPYC 9755, Intel Xeon).", "HSE06 relaxation and single point, in our DFT code, 3 runs (174 atoms): 24 to 38 s each on one H100.", "the whole cell's rough r²SCAN force constants, by finite differences, in our DFT code, 4 runs (174 atoms): 218 to 242 s each on one H100."]}